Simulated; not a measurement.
{"material": "MoSi2", "structure_type": "C11b", "space_group": "I4/mmm (139)", "method": "Plane-wave PAW DFT in our DFT code, on a perfect, fully ordered crystal. r²SCAN, PBEsol and RPBE each relaxed it at 0 K within its space group, and searched its primitive cell for a lower electronic or magnetic state. Each keeps its own lattice. The main method is r²SCAN, whose lattice and moments any further method takes, with no such search. Spin–orbit coupling is left out unless it's named. The values are thermal means at 295 K over the interpolated bands' Fermi surface, of both spins. ρλ is the resistivity times the mean free path if every state has the same path, and at equal specularity and reflection a lower one usually means that walls and grain boundaries cost less. Its mean is that of the mean conductivity. The ballistic conductance is per area of the named plane. Sheets are counted in the double-zone scheme where the space group sticks bands together. VASP's values are at 0 K, by linear tetrahedra on its own bands. These values have no lab check of their own.", "conventional_cell_by_method": {"r²SCAN": {"a_A": 3.2018, "c_A": 7.8181}, "PBEsol": {"a_A": 3.1904, "c_A": 7.8209}, "RPBE": {"a_A": 3.2311, "c_A": 7.9049}}, "primitive_cell_in_r²SCAN": {"vectors_A": [[-1.6009, 1.6009, 3.9091], [1.6009, -1.6009, 3.9091], [1.6009, 1.6009, -3.9091]], "fractional_sites": [["Mo", 0.0, 0.0, 0.0], ["Si", 0.3353, 0.3353, 0.0], ["Si", 0.6647, 0.6647, 0.0]]}, "by_method": {"r²SCAN": {"rho_lambda_1e-16_ohm_m2": {"along a": 64.6, "along c": 50.0, "mean": 58.9}, "ballistic_conductance_1e15_S_m2": {"(001)": 0.12, "(100)": 0.108, "(110)": 0.113, "(101)": 0.126, "(111)": 0.121, "mean over all planes": 0.127}, "area_of_both_spins_per_A2": 5.19, "mean_speed_1e5_m_s": 6.43, "states_per_eV_and_atom": 0.0684}, "PBEsol": {"rho_lambda_1e-16_ohm_m2": {"along a": 58.6, "along c": 41.1, "mean": 51.3}, "ballistic_conductance_1e15_S_m2": {"(001)": 0.144, "(100)": 0.12, "(110)": 0.125, "(101)": 0.144, "(111)": 0.137, "mean over all planes": 0.146}, "area_of_both_spins_per_A2": 5.96, "mean_speed_1e5_m_s": 6.16, "states_per_eV_and_atom": 0.0819}, "RPBE": {"rho_lambda_1e-16_ohm_m2": {"along a": 62.0, "along c": 45.1, "mean": 55.1}, "ballistic_conductance_1e15_S_m2": {"(001)": 0.132, "(100)": 0.113, "(110)": 0.118, "(101)": 0.134, "(111)": 0.128, "mean over all planes": 0.136}, "area_of_both_spins_per_A2": 5.55, "mean_speed_1e5_m_s": 5.96, "states_per_eV_and_atom": 0.0815}, "r²SCAN with spin–orbit coupling": {"rho_lambda_1e-16_ohm_m2": {"along a": 65.0, "along c": 50.1, "mean": 59.1}, "ballistic_conductance_1e15_S_m2": {"(001)": 0.12, "(100)": 0.108, "(110)": 0.113, "(101)": 0.126, "(111)": 0.121, "mean over all planes": 0.127}, "area_of_both_spins_per_A2": 5.17, "mean_speed_1e5_m_s": 6.41, "states_per_eV_and_atom": 0.0683}, "LAK": {"rho_lambda_1e-16_ohm_m2": {"along a": 70.3, "along c": 59.2, "mean": 66.2}, "ballistic_conductance_1e15_S_m2": {"(001)": 0.103, "(100)": 0.0995, "(110)": 0.104, "(101)": 0.113, "(111)": 0.11, "mean over all planes": 0.113}, "area_of_both_spins_per_A2": 4.62, "mean_speed_1e5_m_s": 6.4, "states_per_eV_and_atom": 0.0609}, "TASK": {"rho_lambda_1e-16_ohm_m2": {"along a": 66.2, "along c": 53.0, "mean": 61.1}, "ballistic_conductance_1e15_S_m2": {"(001)": 0.114, "(100)": 0.106, "(110)": 0.111, "(101)": 0.122, "(111)": 0.118, "mean over all planes": 0.123}, "area_of_both_spins_per_A2": 5.0, "mean_speed_1e5_m_s": 6.84, "states_per_eV_and_atom": 0.0619}, "HSE06": {"rho_lambda_1e-16_ohm_m2": {"along a": 76.1, "along c": 66.8, "mean": 72.7}, "ballistic_conductance_1e15_S_m2": {"(001)": 0.092, "(100)": 0.0914, "(110)": 0.0961, "(101)": 0.103, "(111)": 0.101, "mean over all planes": 0.103}, "area_of_both_spins_per_A2": 4.2, "mean_speed_1e5_m_s": 6.84, "states_per_eV_and_atom": 0.052}, "r²SCAN in VASP": {"rho_lambda_1e-16_ohm_m2": {"along a": 64.9, "along c": 50.5, "mean": 59.3}, "ballistic_conductance_1e15_S_m2": {"(001)": 0.119, "(100)": 0.108, "(110)": 0.112, "(101)": 0.125, "(111)": 0.12, "mean over all planes": 0.126}, "area_of_both_spins_per_A2": 5.16, "mean_speed_1e5_m_s": 6.41, "states_per_eV_and_atom": 0.0683}}, "mean_rho_lambda": {"range_across_methods_as_percent_of_their_mean": 35.0, "over_copper's_in_the_same_functional": {"r²SCAN": 8.96, "PBEsol": 7.86, "RPBE": 7.96, "r²SCAN with spin–orbit coupling": 8.98, "LAK": 10.0, "TASK": 9.3, "HSE06": 11.0, "r²SCAN in VASP": 9.03}}, "sheets_in_r²SCAN_at_0_K_with_at_least_1_percent_of_the_area": [{"copies": 1, "form": "closed, around electrons", "percent_of_the_area": 50.0, "mean_speed_1e5_m_s": 6.35}, {"copies": 1, "form": "closed, around holes", "percent_of_the_area": 50.0, "mean_speed_1e5_m_s": 6.5}], "percent_of_the_projected_states_within_0.1_eV_of_the_Fermi_level_in_r²SCAN": {"Mo p": 1, "Mo d": 67, "Si s": 1, "Si p": 30, "Si d": 2}, "run_times": ["r²SCAN relaxation of the crystal, with a search for lower electronic states, in our DFT code (3 atoms): 209 s on 16 vCPUs (AMD EPYC).", "PBEsol relaxation of the crystal, with a search for lower electronic states, in our DFT code (3 atoms): 33 s on one H200.", "RPBE relaxation of the crystal, with a search for lower electronic states, in our DFT code (3 atoms): 28 s on one H200.", "r²SCAN Fermi surface, in our DFT code (3 atoms): 10 s on 16 vCPUs (AMD EPYC).", "PBEsol Fermi surface, in our DFT code (3 atoms): 8 s on 16 vCPUs (AMD EPYC).", "RPBE Fermi surface, in our DFT code (3 atoms): 7 s on 16 vCPUs (AMD EPYC).", "r²SCAN with spin–orbit coupling Fermi surface, in our DFT code (3 atoms): 23 s on 16 vCPUs (AMD EPYC).", "LAK Fermi surface, in our DFT code (3 atoms): 13 s on 16 vCPUs (AMD EPYC).", "TASK Fermi surface, in our DFT code (3 atoms): 10 s on 16 vCPUs (AMD EPYC).", "HSE06 Fermi surface, in our DFT code (3 atoms): 16 s on 16 vCPUs (AMD EPYC)."]}